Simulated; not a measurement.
{"material": "P6/mmm YCu₅(0001) on Fm-3m CaF₂(111)", "family": "metals on semiconductors and insulators", "design": {"substrate": "CaF2", "film": "YCu5", "fit": 1}, "method": "One abrupt interface between two stoichiometric slabs in vacuum, at 0 K, with the film strained to the substrate. Each crystal was relaxed beforehand in r²SCAN+rVV10 in VASP. The learned potential PET-MAD ranked its faces and endings, and with D3 chose the arrangement, and but for a ferromagnet set the film's thinning and inner displacements and each slab's far face, which DFT holds as they are. r²SCAN+rVV10 in our DFT code (PAW, 480 eV, dipole correction) relaxed up to 6 Å on each side of the interface, and the same atoms of each slab alone, for up to three pairs of endings. The values are those of the pair with the highest work of separation less what its two cuts cost in the potential. Band edges are those of the unstrained bulk crystals in HSE06, plus any spin–orbit shift from r²SCAN in VASP, lined up by the atoms' potentials in each slab's middle, and followed to the interface along any field there.", "check_against_measurements": {"summary": "The barriers were compared with published measurements on 249 pairs, whatever face was measured and with a pair's two barriers related by its measured gap, and were 0.45 eV off for electrons and 0.53 for holes (root mean square), with the largest misses on wide gaps. Their differences between two substrates under one metal beat predicting none, though for electrons only narrowly without the gaps of over 5 eV, but those between two metals on one substrate didn't: they were 0.44 eV off against 0.38, though 70% of those measured at 0.2 eV or more had the right sign. The works were compared with those of 62 pairs, mostly from liquid drops on ceramics or glass and then raised by 28% (the median by which the solid metals' calculated surface energies exceed their liquids' measured surface tensions), and were 0.76 J/m² too high on average, most of all on nitrides, SiC and diamond, and their differences were worse than predicting none (1.04 against 0.54 J/m²). The dipole is unchecked. Where two metals' barriers were calculated to differ by 0.65 eV or more, the measured difference was typically a third of that, so a ranking of metals is the calculation's, and may not hold in real contacts. The 25 electron barriers that were calculated at 0.6 eV or less, with 1.5 eV or more for holes, were 0.5 eV too low on average. About a fifth of the library was added after this comparison: most of its magnets, ordered alloys and semimetals, every crystal of over 24 atoms, and those with Pr, Nd or a noble gas. Eleven electron barriers with those metals, seven of them Cr's, were then 0.77 eV off, or 0.43 without Cr on BN, which was 2.2 eV too low. Three more were stopped unfinished.", "properties": {"electron barrier": {"bar": "missed, with an error in a change of substrate of 0.63 eV, against a bar of 0.40 and 1.31 for predicting no change", "least_change_taken_as_resolved": "0.65 eV"}, "hole barrier": {"bar": "missed, with an error in a change of substrate of 0.80 eV, against a bar of 0.40 and 1.71 for predicting no change", "least_change_taken_as_resolved": "0.8 eV"}}, "failed": {"a barrier's change between two metals on one substrate": "an error of 0.44 eV, against a bar of 0.40 and 0.38 for predicting no change", "work of separation": "an error in a change of 1.04 J/m², against a bar of 0.45 and 0.54 for predicting no change"}}, "known_limit": "Against measurements of liquid metals on crystals with a gap, this method's works of separation did worse than predicting no change. They are those of ideal, clean faces, and can be many times the measured ones, above all on diamond, SiC and nitrides. Where a line on other endings gives only their values, their warnings weren't printed. Such an ending may have a field, charge in its bands, next to no gap or rearranged atoms, as about half of those in a test of junctions did. Our DFT code often warns that a k-mesh, which is shifted off Γ, lacks the crystal's symmetry. For 107 bulk crystals with that warning, the HSE06 gaps were within 0.1 eV of VASP's. Its effect on the slabs is untested.", "warnings": ["Nothing tests whether the two crystals would react, or whether this interface could be grown. Other faces, endings or oxygen contents can give very different values."], "caution": "Some of these results are doubtful; see the notes after them.", "substrate": {"formula": "CaF2", "space_group": "Fm-3m", "lattice_lengths_A": [5.427, 5.427, 5.427], "face": "(111)", "cells_in_the_ending": 1, "outer_planes_before_relaxing": "F, Ca at 0.8 Å, F at 1.6 Å", "hse06_gap_eV": 9.49, "spin_orbit_coupling_included": false, "bare_ionisation_energy_eV": 9.65, "bare_electron_affinity_eV": 0.16}, "film": {"formula": "YCu5", "space_group": "P6/mmm", "lattice_lengths_A": [4.995, 4.995, 4.01], "face": "(0001)", "cells_in_the_ending": 1, "outer_planes_before_relaxing": "YCu₂, Cu₃ at 2.0 Å", "bare_work_function_eV": 4.09}, "fit": "4 cells of YCu₅(0001) on 7 of CaF₂(111), with [2-1-10] along [2-31], in 89.3 Å² and 198 atoms; the film is strained by +1.6% and +1.6% in the plane and −1.1% along its normal", "values": {"electron_barrier_eV": 3.45, "hole_barrier_eV": 6.04, "work_of_separation_J_per_m2": 0.77, "shortest_distance_across_A": 2.11, "interface_dipole_eV": 0.47}, "standard_errors": {}, "definitions": {"electron_barrier_eV": "The substrate's conduction edge less the Fermi level.", "hole_barrier_eV": "The Fermi level less the substrate's valence edge.", "work_of_separation_J_per_m2": "The energy to part the interface into two relaxed slabs, with the film still strained.", "shortest_distance_across_A": "The shortest distance between an atom of the substrate and one of the film.", "interface_dipole_eV": "How far joining raises the film's levels against the substrate's, from where a common vacuum level puts them."}, "search": ["the learned potential PET-MAD, with D3's dispersion, relaxed 32 placings of 2 pairs of endings, and has a work of separation of 1.12 J/m² for this one", "CaF₂ ends, before relaxing and in one cell of its face, in F, Ca at 0.8 Å, F at 1.6 Å", "YCu₅ ends, before relaxing and in one cell of its face, in YCu₂, Cu₃ at 2.0 Å"], "other_endings": ["in the same DFT with YCu₅ ending in Cu₃, YCu₂ at 2.0 Å, which ranks 0.34 J/m² behind: electron barrier 3.40 eV, hole barrier 6.09 eV, dipole +1.02 eV and work of separation 0.44 J/m²"], "bonding": "shortest distance across 2.11 Å (Y–F, the film's atom first); contacts within 1.17 times their covalent radii and 0.7 Å of both atoms' shortest: Y–F 4.5 per nm² at 2.11–2.20 Å, Cu–Ca 4.5 per nm² at 3.08–3.47 Å", "structure": {"cell_A": [[-1.919, 9.97, 0.0], [-7.675, -6.647, 0.0], [0.0, 0.0, 43.2]], "symbols": "F Ca F F Ca F F Ca F F Ca F F Ca F F Ca F F Ca F F Ca F F Ca F F Ca F F Ca F F Ca F F Ca F F Ca F F Ca F F Ca F F Ca F F Ca F F Ca F F Ca F F Ca F F Ca F F Ca F F Ca F F Ca F F Ca F F Ca F F Ca F F Ca F F Ca F F Ca F F Ca F F Ca F F Ca F F Ca F F Ca F F Ca F F Ca F F Ca F F Ca F F Ca F F Ca F Cu Cu Cu Y Cu Cu Cu Cu Cu Y Cu Cu Cu Cu Cu Y Cu Cu Cu Cu Cu Y Cu Cu Cu Cu Cu Y Cu Cu Cu Cu Cu Y Cu Cu Cu Cu Cu Y Cu Cu Cu Cu Cu Y Cu Cu Cu Cu Cu Y Cu Cu Cu Cu Cu Y Cu Cu Cu Cu Cu Y Cu Cu Cu Cu Cu Y Cu Cu", "substrate_atoms": 126, "positions_from_the_learned_potential_A": [[-5.75, -3.32, 6.81], [-3.84, -2.22, 7.62], [-5.75, -1.11, 8.41], [-3.84, -2.22, 9.95], [-5.76, -1.11, 10.74], [-5.76, -3.32, 11.53], [-5.76, -1.11, 13.1], [-5.76, -3.32, 13.88], [-3.84, -2.22, 14.66], [-5.76, -3.32, 16.23], [-3.84, -2.22, 17.01], [-5.76, -1.11, 17.8], [-3.82, -2.22, 19.39], [-5.73, -1.12, 20.09], [-5.69, -3.36, 21.0], [-5.63, -1.14, 22.45], [-5.81, -3.27, 23.29], [-3.87, -1.89, 24.39], [-7.67, 0.0, 6.81], [-5.75, 1.11, 7.62], [-7.67, 2.22, 8.41], [-5.76, 1.11, 9.95], [-7.68, 2.21, 10.74], [-7.67, -0.0, 11.53], [-7.67, 2.22, 13.1], [-7.67, -0.0, 13.88], [-5.76, 1.11, 14.66], [-7.67, -0.0, 16.23], [-5.76, 1.11, 17.01], [-7.67, 2.22, 17.8], [-5.75, 1.12, 19.44], [-7.69, 2.23, 20.11], [-7.68, 0.01, 20.94], [-7.72, 2.32, 22.62], [-7.55, -0.07, 23.15], [-5.71, 1.03, 23.99], [-3.83, 0.0, 6.81], [-1.92, 1.11, 7.62], [-3.83, 2.22, 8.41], [-1.92, 1.11, 9.95], [-3.84, 2.21, 10.74], [-3.84, -0.0, 11.53], [-3.84, 2.22, 13.1], [-3.84, -0.0, 13.88], [-1.92, 1.11, 14.66], [-3.84, -0.0, 16.23], [-1.92, 1.11, 17.01], [-3.84, 2.22, 17.8], [-1.91, 1.12, 19.41], [-3.82, 2.23, 20.1], [-3.75, -0.0, 20.96], [-3.83, 2.27, 22.46], [-3.77, 0.1, 23.2], [-1.92, 1.19, 24.0], [-5.75, 3.33, 6.81], [-3.84, 4.43, 7.62], [-5.75, 5.54, 8.41], [-3.84, 4.43, 9.95], [-5.76, 5.54, 10.74], [-5.76, 3.32, 11.53], [-5.76, 5.54, 13.1], [-5.76, 3.32, 13.88], [-3.84, 4.43, 14.66], [-5.76, 3.32, 16.23], [-3.84, 4.43, 17.01], [-5.76, 5.54, 17.8], [-3.85, 4.44, 19.41], [-5.77, 5.53, 20.1], [-5.79, 3.37, 21.02], [-5.82, 5.48, 22.93], [-5.74, 3.2, 23.3], [-3.86, 4.1, 24.37], [-9.59, 3.33, 6.81], [-7.67, 4.43, 7.62], [-7.67, -4.43, 8.41], [-7.67, 4.43, 9.95], [-7.68, -4.43, 10.74], [-1.92, 9.97, 11.53], [-7.67, -4.43, 13.1], [0.0, 0.0, 13.88], [-7.67, 4.43, 14.66], [0.0, 0.0, 16.23], [-7.67, 4.43, 17.01], [-7.67, -4.43, 17.8], [-7.69, 4.42, 19.41], [-7.67, -4.43, 20.1], [-1.96, 9.93, 21.0], [-7.65, -4.45, 22.42], [-0.07, 0.04, 23.31], [-6.6, -5.08, 24.62], [-1.91, 3.33, 6.81], [-7.67, -2.22, 7.62], [-1.91, 5.54, 8.41], [-7.67, -2.22, 9.95], [-1.92, 5.54, 10.74], [-1.92, 3.32, 11.53], [-1.92, 5.54, 13.1], [-1.92, 3.32, 13.88], [-7.67, -2.22, 14.66], [-1.92, 3.32, 16.23], [-7.67, -2.22, 17.01], [-1.92, 5.54, 17.8], [-7.66, -2.21, 19.43], [-1.95, 5.54, 20.13], [-1.91, 3.38, 20.97], [-2.02, 5.62, 22.65], [-1.86, 3.33, 23.25], [-7.65, -2.19, 23.88], [-3.83, 6.65, 6.81], [-1.92, 7.75, 7.62], [-1.91, -1.11, 8.41], [-1.92, 7.75, 9.95], [-1.92, -1.11, 10.74], [-3.84, 6.64, 11.53], [-1.92, -1.11, 13.1], [-3.84, 6.65, 13.88], [-1.92, 7.75, 14.66], [-3.84, 6.65, 16.23], [-1.92, 7.75, 17.01], [-1.92, -1.11, 17.8], [-1.94, 7.73, 19.43], [-1.91, -1.14, 20.12], [-3.95, 6.61, 21.1], [-1.84, -1.25, 22.74], [-3.89, 6.59, 23.5], [-8.95, 0.92, 24.58], [-3.91, 1.18, 36.39], [-6.79, 4.51, 36.39], [-6.31, 2.01, 36.39], [-8.23, 0.35, 34.54], [-7.26, 3.12, 34.47], [-5.35, 0.91, 34.47], [-3.91, 1.18, 32.51], [-6.79, 4.51, 32.51], [-6.3, 2.01, 32.51], [-8.2, 0.33, 30.58], [-7.31, 3.1, 30.53], [-5.31, 0.88, 30.52], [-3.91, 1.18, 28.47], [-6.82, 4.51, 28.63], [-6.31, 1.98, 28.59], [-8.39, 0.53, 26.64], [-6.9, 3.17, 26.61], [-5.39, 1.03, 26.48], [-4.87, 6.16, 36.39], [-5.83, -0.48, 36.39], [-5.35, -2.97, 36.39], [-7.27, -4.63, 34.54], [-6.31, -1.86, 34.47], [-6.31, 5.89, 34.47], [-4.87, 6.17, 32.51], [-5.83, -0.48, 32.51], [-5.34, -2.97, 32.51], [-7.28, -4.61, 30.58], [-6.23, -1.85, 30.53], [-6.34, 5.93, 30.56], [-4.88, 6.16, 28.64], [-5.83, -0.45, 28.51], [-5.37, -2.98, 28.49], [-7.16, -4.73, 26.69], [-6.54, -1.78, 26.61], [-6.14, 5.71, 26.62], [-7.74, -2.14, 36.39], [-2.95, 7.83, 36.39], [-2.47, 5.34, 36.39], [-4.39, 3.67, 34.54], [-3.43, 6.45, 34.47], [-1.51, 4.23, 34.47], [-7.74, -2.14, 32.51], [-2.95, 7.83, 32.51], [-2.47, 5.34, 32.51], [-4.43, 3.67, 30.55], [-3.41, 6.41, 30.56], [-1.57, 4.21, 30.54], [-7.74, -2.14, 28.67], [-2.93, 7.83, 28.64], [-2.44, 5.35, 28.54], [-4.11, 3.75, 26.56], [-3.57, 6.57, 26.68], [-1.3, 4.23, 26.64], [-8.7, 2.84, 36.39], [-1.99, 2.85, 36.39], [-1.51, 0.35, 36.39], [-3.43, -1.31, 34.54], [-2.47, 1.46, 34.47], [-2.47, 9.22, 34.47], [-8.7, 2.85, 32.51], [-1.99, 2.84, 32.51], [-1.51, 0.35, 32.51], [-3.38, -1.3, 30.56], [-2.51, 1.49, 30.53], [-2.41, 9.24, 30.54], [-8.7, 2.86, 28.46], [-1.98, 2.82, 28.51], [-1.51, 0.38, 28.61], [-3.66, -1.44, 26.56], [-2.43, 1.31, 26.5], [-2.81, 9.19, 26.64]], "relaxed_positions_A": [[-5.75, -3.32, 6.81], [-3.84, -2.22, 7.62], [-5.75, -1.11, 8.41], [-3.84, -2.22, 9.95], [-5.76, -1.11, 10.74], [-5.76, -3.32, 11.53], [-5.76, -1.11, 13.1], [-5.76, -3.32, 13.88], [-3.84, -2.22, 14.66], [-5.76, -3.32, 16.23], [-3.84, -2.22, 17.01], [-5.76, -1.11, 17.8], [-3.84, -2.21, 19.36], [-5.75, -1.14, 20.11], [-5.75, -3.34, 20.93], [-5.53, -1.09, 22.42], [-5.69, -3.28, 23.29], [-3.89, -1.81, 24.31], [-7.67, 0.0, 6.81], [-5.75, 1.11, 7.62], [-7.67, 2.22, 8.41], [-5.76, 1.11, 9.95], [-7.68, 2.21, 10.74], [-7.67, -0.0, 11.53], [-7.67, 2.22, 13.1], [-7.67, 0.0, 13.88], [-5.76, 1.11, 14.66], [-7.67, 0.0, 16.23], [-5.76, 1.11, 17.01], [-7.67, 2.22, 17.8], [-5.76, 1.11, 19.37], [-7.71, 2.22, 20.12], [-7.68, -0.07, 20.86], [-7.77, 2.01, 22.42], [-7.55, -0.19, 23.11], [-5.77, 1.1, 23.89], [-3.83, 0.0, 6.81], [-1.92, 1.11, 7.62], [-3.83, 2.22, 8.41], [-1.92, 1.11, 9.95], [-3.84, 2.21, 10.74], [-3.84, -0.0, 11.53], [-3.84, 2.22, 13.1], [-3.84, 0.0, 13.88], [-1.92, 1.11, 14.66], [-3.84, 0.0, 16.23], [-1.92, 1.11, 17.01], [-3.84, 2.22, 17.8], [-1.9, 1.13, 19.34], [-3.82, 2.24, 20.11], [-3.77, 0.04, 20.87], [-3.98, 2.41, 22.42], [-3.74, 0.21, 23.11], [-1.72, 1.25, 22.75], [-5.75, 3.33, 6.81], [-3.84, 4.43, 7.62], [-5.75, 5.54, 8.41], [-3.84, 4.43, 9.95], [-5.76, 5.54, 10.74], [-5.76, 3.32, 11.53], [-5.76, 5.54, 13.1], [-5.76, 3.32, 13.88], [-3.84, 4.43, 14.66], [-5.76, 3.32, 16.23], [-3.84, 4.43, 17.01], [-5.76, 5.54, 17.8], [-3.84, 4.43, 19.36], [-5.76, 5.57, 20.16], [-5.82, 3.36, 20.87], [-5.63, 5.69, 22.62], [-5.99, 3.3, 23.12], [-4.14, 4.19, 24.3], [-9.59, 3.33, 6.81], [-7.67, 4.43, 7.62], [-7.67, -4.43, 8.41], [-7.67, 4.43, 9.95], [-7.68, -4.43, 10.74], [-1.92, 9.97, 11.53], [-7.67, -4.43, 13.1], [0.0, 0.0, 13.88], [-7.67, 4.43, 14.66], [0.0, 0.0, 16.23], [-7.67, 4.43, 17.01], [-7.67, -4.43, 17.8], [-7.7, 4.44, 19.34], [-7.67, -4.43, 20.14], [-1.94, 9.98, 20.93], [-5.97, -5.43, 22.72], [0.0, -0.07, 23.29], [-7.66, -4.43, 24.39], [-1.91, 3.33, 6.81], [-7.67, -2.22, 7.62], [-1.91, 5.54, 8.41], [-7.67, -2.22, 9.95], [-1.92, 5.54, 10.74], [-1.92, 3.32, 11.53], [-1.92, 5.54, 13.1], [-1.92, 3.32, 13.88], [-7.67, -2.22, 14.66], [-1.92, 3.32, 16.23], [-7.67, -2.22, 17.01], [-1.92, 5.54, 17.8], [-7.67, -2.24, 19.34], [-1.94, 5.53, 20.16], [-1.91, 3.34, 20.93], [-2.11, 5.59, 22.61], [-2.0, 3.37, 23.29], [-7.67, -2.46, 22.73], [-3.83, 6.65, 6.81], [-1.92, 7.75, 7.62], [-1.91, -1.11, 8.41], [-1.92, 7.75, 9.95], [-1.92, -1.11, 10.74], [-3.84, 6.64, 11.53], [-1.92, -1.11, 13.1], [-3.84, 6.65, 13.88], [-1.92, 7.75, 14.66], [-3.84, 6.65, 16.23], [-1.92, 7.75, 17.01], [-1.92, -1.11, 17.8], [-1.92, 7.75, 19.36], [-1.9, -1.12, 20.16], [-3.84, 6.65, 20.9], [-1.86, -1.29, 22.61], [-3.84, 6.65, 23.51], [-9.21, 0.98, 24.31], [-4.31, 1.41, 36.27], [-7.19, 4.74, 36.27], [-6.71, 2.24, 36.27], [-8.62, 0.58, 34.42], [-7.66, 3.35, 34.36], [-5.74, 1.13, 34.35], [-4.3, 1.41, 32.39], [-7.18, 4.73, 32.39], [-6.7, 2.24, 32.39], [-8.62, 0.54, 30.37], [-7.69, 3.29, 30.41], [-5.75, 1.13, 30.41], [-4.32, 1.4, 28.4], [-7.2, 4.72, 28.51], [-6.69, 2.22, 28.4], [-8.71, 0.78, 26.44], [-7.45, 3.44, 26.45], [-5.71, 1.15, 26.37], [-5.26, 6.39, 36.27], [-6.23, -0.25, 36.27], [-5.75, -2.74, 36.27], [-7.66, -4.41, 34.42], [-6.7, -1.64, 34.36], [-6.7, 6.12, 34.35], [-5.26, 6.4, 32.39], [-6.22, -0.25, 32.39], [-5.74, -2.74, 32.39], [-7.66, -4.4, 30.38], [-6.64, -1.63, 30.41], [-6.72, 6.16, 30.43], [-5.28, 6.38, 28.49], [-6.22, -0.24, 28.38], [-5.76, -2.76, 28.37], [-7.67, -4.41, 26.5], [-6.9, -1.54, 26.45], [-6.64, 5.9, 26.5], [-8.14, -1.92, 36.27], [-3.35, 8.06, 36.27], [-2.87, 5.56, 36.27], [-4.79, 3.9, 34.42], [-3.83, 6.67, 34.36], [-1.91, 4.46, 34.35], [-8.14, -1.91, 32.39], [-3.35, 8.06, 32.39], [-2.86, 5.56, 32.39], [-4.82, 3.91, 30.37], [-3.83, 6.67, 30.44], [-1.94, 4.41, 30.44], [-8.13, -1.92, 28.52], [-3.34, 8.07, 28.48], [-2.84, 5.56, 28.49], [-4.56, 3.9, 26.44], [-3.81, 6.66, 26.59], [-1.76, 4.65, 26.5], [-9.1, 3.07, 36.27], [-2.39, 3.07, 36.27], [-1.91, 0.58, 36.27], [-3.83, -1.08, 34.42], [-2.87, 1.69, 34.36], [-2.87, 9.44, 34.35], [-9.1, 3.07, 32.39], [-2.39, 3.07, 32.39], [-1.91, 0.58, 32.39], [-3.8, -1.06, 30.36], [-2.89, 1.73, 30.41], [-2.81, 9.44, 30.44], [-9.1, 3.09, 28.37], [-2.38, 3.06, 28.37], [-1.91, 0.59, 28.52], [-3.95, -1.3, 26.44], [-2.9, 1.43, 26.44], [-3.09, 9.49, 26.5]], "largest_force_eV_per_A": 0.036}, "notes_on_the_results": {"warnings": ["The interface has rearranged, moving an atom of F in CaF₂ by 2.2 Å. The work includes that, and another search could end elsewhere."]}, "run_times": ["structure search with the learned potential PET-MAD and D3 (198 atoms): 312 s on 16 vCPUs (AMD EPYC).", "r²SCAN+rVV10 potentials and edges of a bulk crystal in our DFT code (3 atoms): 9 s on 16 vCPUs (Intel Xeon).", "HSE06 band edges of a bulk crystal in our DFT code (3 atoms): 5 s on 16 vCPUs (Intel Xeon).", "r²SCAN+rVV10 relaxation of a slab in our DFT code, 6 runs (72 to 198 atoms): 79 to 1,962 s each on 16 vCPUs (AMD EPYC, Intel Xeon).", "r²SCAN+rVV10 single point of a slab in our DFT code, 2 runs (198 atoms): 256 to 286 s each on 60 vCPUs (AMD EPYC).", "r²SCAN+rVV10 single point of a slab in our DFT code, 3 runs (72 to 126 atoms): 115 to 148 s each on 16 vCPUs (AMD EPYC, Intel Xeon)."]}